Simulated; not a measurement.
{"formula": "MgAl4S7", "space_group": "Pmn2_1", "property": "infrared spectrum", "method": {"name": "r²SCAN, from the harmonic vibrations at Γ and the Born charges", "program": "dft", "known_error": "In our tests of r²SCAN on 200 measured infrared and Raman lines of 41 crystals, half of the frequencies were within 1.6% and nine in ten within 7%, soft ones worst, but no intensity was compared with a measurement."}, "notes": ["By symmetry, the optical modes are 17A2, seen in Raman spectra alone; and 18A1 + 16B1 + 18B2, seen in both Raman and infrared spectra.", "Only a few kinds of bond are examined in naming a mode's motion, so it may also stretch others.", "The lines are at their harmonic, transverse frequencies. Stability away from Γ wasn't calculated. Intensities are areas, averaged over directions and for a mole of the formula as it's written. A relative one has the largest as 100, and is null where symmetry forbids the line. Brackets give the direction of the field that is absorbed. Only the main shares of the kinetic energy are given.", "The remaining notes are on the crystal's structure and ground state.", "The gap in r²SCAN is typically 20 to 30% too narrow, by our tests."], "values": {"infrared_active_lines": 52, "strongest_line_cm-1": 453, "its_intensity_km_per_mol": 922, "total_intensity_km_per_mol": 5663, "highest_polar_longitudinal_frequency_cm-1": 534, "lines": [{"frequency_cm-1": 55, "symmetry": "A2", "relative_intensity": null, "raman_active": true, "kinetic_energy": "S 64%, Al 36%"}, {"frequency_cm-1": 59, "symmetry": "B1 (∥ a)", "relative_intensity": 1, "raman_active": true, "kinetic_energy": "S 70%, Al 30%"}, {"frequency_cm-1": 84, "symmetry": "A1 (∥ c)", "relative_intensity": 1, "raman_active": true, "kinetic_energy": "S 46%, Mg 33%, Al 21%"}, {"frequency_cm-1": 86, "symmetry": "B2 (∥ b)", "relative_intensity": 2, "raman_active": true, "kinetic_energy": "Mg 51%, S 43%"}, {"frequency_cm-1": 93, "symmetry": "A2", "relative_intensity": null, "raman_active": true, "kinetic_energy": "S 84%, Al 16%"}, {"frequency_cm-1": 99, "symmetry": "A2", "relative_intensity": null, "raman_active": true, "kinetic_energy": "S 69%, Al 17%"}, {"frequency_cm-1": 100, "symmetry": "B2 (∥ b)", "relative_intensity": 3, "raman_active": true, "kinetic_energy": "S 58%, Al 28%"}, {"frequency_cm-1": 100, "symmetry": "A1 (∥ c)", "relative_intensity": 0, "raman_active": true, "kinetic_energy": "S 44%, Mg 39%, Al 17%"}, {"frequency_cm-1": 113, "symmetry": "B1 (∥ a)", "relative_intensity": 3, "raman_active": true, "kinetic_energy": "S 67%, Al 17%, Mg 16%"}, {"frequency_cm-1": 116, "symmetry": "A1 (∥ c)", "relative_intensity": 1, "raman_active": true, "kinetic_energy": "S 92%"}, {"frequency_cm-1": 119, "symmetry": "B2 (∥ b)", "relative_intensity": 1, "raman_active": true, "kinetic_energy": "S 75%, Al 22%"}, {"frequency_cm-1": 125, "symmetry": "A2", "relative_intensity": null, "raman_active": true, "kinetic_energy": "S 76%, Al 24%"}, {"frequency_cm-1": 134, "symmetry": "B1 (∥ a)", "relative_intensity": 3, "raman_active": true, "kinetic_energy": "S 78%, Al 20%"}, {"frequency_cm-1": 144, "symmetry": "B2 (∥ b)", "relative_intensity": 0, "raman_active": true, "kinetic_energy": "S 78%, Al 17%"}, {"frequency_cm-1": 147, "symmetry": "B1 (∥ a)", "relative_intensity": 8, "raman_active": true, "kinetic_energy": "S 64%, Al 19%, Mg 17%"}, {"frequency_cm-1": 153, "symmetry": "A1 (∥ c)", "relative_intensity": 0, "raman_active": true, "kinetic_energy": "S 74%, Al 21%"}, {"frequency_cm-1": 155, "symmetry": "B2 (∥ b)", "relative_intensity": 3, "raman_active": true, "kinetic_energy": "S 56%, Al 24%, Mg 20%"}, {"frequency_cm-1": 159, "symmetry": "A2", "relative_intensity": null, "raman_active": true, "kinetic_energy": "S 55%, Al 43%"}, {"frequency_cm-1": 166, "symmetry": "A1 (∥ c)", "relative_intensity": 3, "raman_active": true, "kinetic_energy": "S 62%, Al 27%"}, {"frequency_cm-1": 167, "symmetry": "B1 (∥ a)", "relative_intensity": 13, "raman_active": true, "kinetic_energy": "S 55%, Mg 26%, Al 19%"}, {"frequency_cm-1": 169, "symmetry": "B2 (∥ b)", "relative_intensity": 4, "raman_active": true, "kinetic_energy": "S 81%"}, {"frequency_cm-1": 174, "symmetry": "A2", "relative_intensity": null, "raman_active": true, "kinetic_energy": "S 59%, Al 32%"}, {"frequency_cm-1": 177, "symmetry": "A1 (∥ c)", "relative_intensity": 0, "raman_active": true, "kinetic_energy": "S 69%, Al 19%"}, {"frequency_cm-1": 191, "symmetry": "A2", "relative_intensity": null, "raman_active": true, "kinetic_energy": "S 58%, Al 40%"}, {"frequency_cm-1": 191, "symmetry": "A1 (∥ c)", "relative_intensity": 11, "raman_active": true, "kinetic_energy": "S 63%, Al 26%"}, {"frequency_cm-1": 200, "symmetry": "B2 (∥ b)", "relative_intensity": 5, "raman_active": true, "kinetic_energy": "S 73%, Al 19%"}, {"frequency_cm-1": 201, "symmetry": "A2", "relative_intensity": null, "raman_active": true, "kinetic_energy": "Mg 55%, S 33%"}, {"frequency_cm-1": 203, "symmetry": "B1 (∥ a)", "relative_intensity": 15, "raman_active": true, "kinetic_energy": "S 45%, Al 30%, Mg 25%"}, {"frequency_cm-1": 205, "symmetry": "A1 (∥ c)", "relative_intensity": 1, "raman_active": true, "kinetic_energy": "S 51%, Al 37%"}, {"frequency_cm-1": 211, "symmetry": "B1 (∥ a)", "relative_intensity": 6, "raman_active": true, "kinetic_energy": "S 62%, Al 38%"}, {"frequency_cm-1": 228, "symmetry": "A2", "relative_intensity": null, "raman_active": true, "kinetic_energy": "S 73%, Al 27%"}, {"frequency_cm-1": 229, "symmetry": "B2 (∥ b)", "relative_intensity": 2, "raman_active": true, "kinetic_energy": "S 52%, Al 44%"}, {"frequency_cm-1": 235, "symmetry": "B1 (∥ a)", "relative_intensity": 3, "raman_active": true, "kinetic_energy": "S 69%, Al 25%"}, {"frequency_cm-1": 235, "symmetry": "A1 (∥ c)", "relative_intensity": 0, "raman_active": true, "kinetic_energy": "S 69%, Al 23%"}, {"frequency_cm-1": 258, "symmetry": "B2 (∥ b)", "relative_intensity": 7, "raman_active": true, "kinetic_energy": "S 68%, Mg 19%"}, {"frequency_cm-1": 259, "symmetry": "A2", "relative_intensity": null, "raman_active": true, "kinetic_energy": "S 63%, Al 23%"}, {"frequency_cm-1": 264, "symmetry": "A1 (∥ c)", "relative_intensity": 5, "raman_active": true, "kinetic_energy": "S 68%, Al 25%"}, {"frequency_cm-1": 308, "symmetry": "B1 (∥ a)", "relative_intensity": 0, "raman_active": true, "kinetic_energy": "S 81%, Al 19%"}, {"frequency_cm-1": 313, "symmetry": "B2 (∥ b)", "relative_intensity": 0, "raman_active": true, "kinetic_energy": "S 80%, Al 18%"}, {"frequency_cm-1": 333, "symmetry": "B2 (∥ b)", "relative_intensity": 14, "raman_active": true, "kinetic_energy": "S 50%, Mg 46%"}, {"frequency_cm-1": 335, "symmetry": "A1 (∥ c)", "relative_intensity": 3, "raman_active": true, "kinetic_energy": "Mg 50%, S 46%"}, {"frequency_cm-1": 343, "symmetry": "B1 (∥ a)", "relative_intensity": 2, "raman_active": true, "kinetic_energy": "S 86%"}, {"frequency_cm-1": 350, "symmetry": "B2 (∥ b)", "relative_intensity": 16, "raman_active": true, "kinetic_energy": "S 88%"}, {"frequency_cm-1": 361, "symmetry": "A1 (∥ c)", "relative_intensity": 2, "raman_active": true, "kinetic_energy": "S 83%, Al 16%", "motion": "stretches Al–S"}, {"frequency_cm-1": 366, "symmetry": "A2", "relative_intensity": null, "raman_active": true, "kinetic_energy": "S 75%, Al 25%", "motion": "stretches Al–S"}, {"frequency_cm-1": 382, "symmetry": "B1 (∥ a)", "relative_intensity": 0, "raman_active": true, "kinetic_energy": "Al 52%, S 47%", "motion": "stretches Al–S"}, {"frequency_cm-1": 396, "symmetry": "A2", "relative_intensity": null, "raman_active": true, "kinetic_energy": "S 51%, Al 49%", "motion": "stretches Al–S"}, {"frequency_cm-1": 397, "symmetry": "A1 (∥ c)", "relative_intensity": 38, "raman_active": true, "kinetic_energy": "S 52%, Al 48%", "motion": "stretches Al–S"}, {"frequency_cm-1": 398, "symmetry": "B2 (∥ b)", "relative_intensity": 28, "raman_active": true, "kinetic_energy": "Al 51%, S 47%", "motion": "stretches Al–S"}, {"frequency_cm-1": 403, "symmetry": "A2", "relative_intensity": null, "raman_active": true, "kinetic_energy": "S 70%, Al 30%", "motion": "stretches Al–S"}, {"frequency_cm-1": 412, "symmetry": "A1 (∥ c)", "relative_intensity": 23, "raman_active": true, "kinetic_energy": "S 65%, Al 35%", "motion": "stretches Al–S"}, {"frequency_cm-1": 419, "symmetry": "A2", "relative_intensity": null, "raman_active": true, "kinetic_energy": "S 50%, Al 50%", "motion": "stretches Al–S"}, {"frequency_cm-1": 424, "symmetry": "A1 (∥ c)", "relative_intensity": 55, "raman_active": true, "kinetic_energy": "Al 59%, S 41%", "motion": "stretches Al–S"}, {"frequency_cm-1": 425, "symmetry": "B2 (∥ b)", "relative_intensity": 43, "raman_active": true, "kinetic_energy": "Al 67%, S 33%", "motion": "stretches Al–S"}, {"frequency_cm-1": 428, "symmetry": "B1 (∥ a)", "relative_intensity": 1, "raman_active": true, "kinetic_energy": "Al 70%, S 30%", "motion": "stretches Al–S"}, {"frequency_cm-1": 439, "symmetry": "B1 (∥ a)", "relative_intensity": 27, "raman_active": true, "kinetic_energy": "S 55%, Al 45%", "motion": "stretches Al–S"}, {"frequency_cm-1": 446, "symmetry": "B2 (∥ b)", "relative_intensity": 23, "raman_active": true, "kinetic_energy": "Al 52%, S 47%", "motion": "stretches Al–S"}, {"frequency_cm-1": 453, "symmetry": "B1 (∥ a)", "relative_intensity": 100, "raman_active": true, "kinetic_energy": "Al 50%, S 50%", "motion": "stretches Al–S"}, {"frequency_cm-1": 466, "symmetry": "B2 (∥ b)", "relative_intensity": 8, "raman_active": true, "kinetic_energy": "Al 61%, S 36%", "motion": "stretches Al–S"}, {"frequency_cm-1": 467, "symmetry": "A2", "relative_intensity": null, "raman_active": true, "kinetic_energy": "Al 72%, S 28%", "motion": "stretches Al–S"}, {"frequency_cm-1": 472, "symmetry": "A1 (∥ c)", "relative_intensity": 3, "raman_active": true, "kinetic_energy": "Al 61%, S 36%", "motion": "stretches Al–S"}, {"frequency_cm-1": 473, "symmetry": "A2", "relative_intensity": null, "raman_active": true, "kinetic_energy": "Al 54%, S 46%", "motion": "stretches Al–S"}, {"frequency_cm-1": 476, "symmetry": "A1 (∥ c)", "relative_intensity": 35, "raman_active": true, "kinetic_energy": "Al 55%, S 45%", "motion": "stretches Al–S"}, {"frequency_cm-1": 479, "symmetry": "B1 (∥ a)", "relative_intensity": 3, "raman_active": true, "kinetic_energy": "Al 61%, S 39%", "motion": "stretches Al–S"}, {"frequency_cm-1": 483, "symmetry": "A1 (∥ c)", "relative_intensity": 4, "raman_active": true, "kinetic_energy": "Al 68%, S 31%", "motion": "stretches Al–S"}, {"frequency_cm-1": 488, "symmetry": "B2 (∥ b)", "relative_intensity": 45, "raman_active": true, "kinetic_energy": "Al 63%, S 35%", "motion": "stretches Al–S"}, {"frequency_cm-1": 490, "symmetry": "B1 (∥ a)", "relative_intensity": 35, "raman_active": true, "kinetic_energy": "Al 61%, S 38%", "motion": "stretches Al–S"}, {"frequency_cm-1": 491, "symmetry": "A2", "relative_intensity": null, "raman_active": true, "kinetic_energy": "Al 51%, S 48%", "motion": "stretches Al–S"}, {"frequency_cm-1": 533, "symmetry": "B2 (∥ b)", "relative_intensity": 0, "raman_active": true, "kinetic_energy": "Al 63%, S 37%", "motion": "stretches Al–S"}]}, "structure": {"cell": {"a": 15.02, "b": 6.208, "c": 6.127}, "sites": [["Mg", "2a", 0, 0.0545, 0], ["Al", "4b", 0.1195, 0.6416, 0.1253], ["Al", "4b", 0.2465, 0.8507, 0.637], ["S", "2a", 0, 0.7845, 0.2869], ["S", "4b", 0.1146, 0.7602, 0.7809], ["S", "4b", 0.1187, 0.2899, 0.2061], ["S", "4b", 0.2436, 0.8026, 0.2633]], "relaxed_in": "r²SCAN", "starting_structure": "a guess, made by putting other elements into another crystal's structure, and relaxing or resizing it with learned potentials"}, "ground_state": {"method": "r²SCAN", "program": "dft", "energy_above_hull_meV_per_atom": 83, "magnetic_order": "none"}, "notes_on_the_results": {"notes": ["The Born charges, as means over directions and each element's atoms, are 2.19 for Mg, 2.51 for Al and −1.75 for S. A line's dipole needn't follow from the mean Born charges, since their principal values run from 1.31 to 2.77 for Mg, from 2.10 to 3.02 for Al and from −2.68 to −0.99 for S."]}, "run_times": {"this_property": ["r²SCAN DFPT Γ-point phonons, permittivity and Born charges with their ground state (24 atoms, 18 k-points, further k-points of its own for the field's response): 2.0 min on 16 vCPUs (Intel Xeon)."]}}